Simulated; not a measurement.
{"formula": "MnAl4", "space_group": "Cm", "property": "surface energy and work function", "of": {"face": "(0 1 0)", "terminations": ["half a plane of Al, with Mn at 1.60 Å beneath it as cut", "half a plane of Al, with Al at 0.29 Å and Al at 0.40 Å beneath it as cut"]}, "method": {"name": "r²SCAN on a slab", "program": "dft"}, "notes": ["The cut leaves half of one plane on each side, and a face that ends in a whole plane can have very different values.", "The cut breaks 37.5 Al–Al (2.62 to 3.05 Å) and 15.8 Mn–Al (2.57 to 2.78 Å) bonds per nm², for the two new faces together.", "The slab's two sides differ, so its energy and stress are their means, and any pair of numbers is in the order of the terminations.", "The slab is bare and stoichiometric. A learned potential (PET-OMat) chose its cut and starting positions, from which r²SCAN relaxed it, with its middle held.", "The remaining notes are on the crystal's structure and ground state.", "r²SCAN can give a metal moments that are too large, or that the real one lacks, and can choose the wrong order."], "caution": "Some of these results are doubtful; see the notes after them.", "values": {"mean_surface_energy_J_per_m2": null, "work_function_eV": null}, "structure": {"cell": {"a": 5.106, "b": 17.383, "c": 5.033, "beta": 99.64}, "sites": [["Mn", "2a", 0, 0, 0], ["Mn", "4b", 0.1422, 0.3621, 0.6545], ["Al", "2a", 0.4908, 0, 0.8433], ["Al", "2a", 0.8354, 0, 0.4806], ["Al", "4b", 0.1512, 0.118, 0.7731], ["Al", "4b", 0.2689, 0.2295, 0.3972], ["Al", "4b", 0.3063, 0.3743, 0.1727], ["Al", "4b", 0.3267, 0.0754, 0.3053], ["Al", "4b", 0.4525, 0.2466, 0.9119]], "relaxed_in": "r²SCAN", "starting_structure": "a guess, made by putting other elements into another crystal's structure, and relaxing or resizing it with learned potentials", "slab": {"atoms": 60, "thickness_A": 17.4, "surface_cell": {"a": 6.54, "b": 7.75, "gamma": 90.8}}}, "ground_state": {"method": "r²SCAN", "program": "dft", "energy_above_hull_meV_per_atom": 28, "magnetic_order": "antiferromagnetic"}, "notes_on_the_results": {"notes": ["The slab, or the cell that it's set against, may not have kept the crystal's state of spins and orbitals. So its figures are unreliable, and none is given as a value.", "The remaining notes are on the crystal's structure and ground state.", "In its magnetic order, a distortion shifts atoms by up to 0.01 Å, which is averaged out in the structure that is given."], "on_the_method": {"known_error": "None applies, since it gives no value."}}, "run_times": {"this_property": ["The learned potential PET-OMat, first guess at the structure, which DFT may not use (30 atoms): 8 s on 4 vCPUs (Intel Xeon).", "The learned potential PET-OMat, screening and relaxations of candidate slabs, 5 runs: from 74 s (at most 96 atoms, 1 face) to 3.5 min (at most 96 atoms, 10 faces) on 16 vCPUs (AMD EPYC), summing to 12 min.", "r²SCAN relaxation in a fixed cell, 5 runs (spin-polarised, cell with vacuum): from 4.0 min (60 atoms, 30 k-points, 7 steps) to 4.9 min (90 atoms, 16 k-points, 6 steps) on 16 vCPUs (AMD EPYC), summing to 22 min.", "r²SCAN single point, 8 runs (spin-polarised): from 1.8 min (30 atoms, 504 k-points) to 4.6 min (90 atoms, 36 k-points, cell with vacuum) on 16 vCPUs (AMD EPYC), summing to 26 min.", "Together these used 16 vCPU-hours.", "These runs were for 5 cuts of its faces together."]}}